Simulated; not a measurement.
{"formula": "Ca3Rh2Cu", "space_group": "P4/mmm", "property": "orbital make-up of the electronic states", "method": {"name": "r²SCAN, with Löwdin's projections of the states", "program": "our DFT code", "known_error": "In our tests on 61 crystals, our DFT code and VASP agreed within 0.05 eV on a centre and 1 point on a share nine times in ten, but another choice of orbitals often changes a share by 10 to 60% of itself, and typically moves a centre by 0.1 eV, or by 0.3 for an early metal's d and 0.7 for a metal's p."}, "notes": ["Our DFT code projects the states on free atoms' orbitals, made orthogonal by Löwdin's method, and our own script averages over energy, so counts and shares are approximate.", "A shell's centre is the mean energy of the middle 80% of its filled states, over all its element's atoms, and its marks are the means around their 10% and 90% points. Its count includes its share of the bonds, so a formally empty shell has one too.", "Energies are from the Fermi level, and states are counted down to −12 eV. A shell may have gaps between its marks, so its centre is a mean and needn't be a level. Weight in a distant band can pull a mark far out, and the centre too.", "Densities of states are of both spins, and are converged to about 5%, except beside narrow peaks and in dips. Those at the Fermi level are averaged over about 0.1 eV, so beside a steep edge they take in its tail.", "The rest of the states lies in shells that aren't named, such as most elements' outer s, or in no orbital, as between the atoms. Most metals' empty p shells aren't projected on, so their neighbours' counts and shares take in part of that weight.", "The empty d shell of Ca is projected on for the shares, and not for the counts.", "The d shell of Ca is wide enough to take in part of the neighbours' states, so its weight at the Fermi level can be too high."], "structure": {"cell": {"a": 3.371, "c": 10.759}, "sites": [["Rh", "2g", 0, 0, 0.3332], ["Cu", "1a", 0, 0, 0], ["Ca", "1d", 0.5, 0.5, 0.5], ["Ca", "2h", 0.5, 0.5, 0.1785]], "relaxed_in": "r²SCAN", "starting_structure": "a guess, made by putting other elements into a known structure and scaling its cell"}, "values": {"filled_shells": {"Rh 4d": {"electrons_per_atom": 9.0, "centre_eV": -1.5, "lower_mark_eV": -2.3, "upper_mark_eV": -0.8}, "Cu 3d": {"electrons_per_atom": 9.9, "centre_eV": -2.7, "lower_mark_eV": -3.0, "upper_mark_eV": -2.3}}, "states_at_the_fermi_level_per_eV_per_atom": 0.4, "mean_states_per_eV_per_atom_in_ranges_from_the_fermi_level": {"−1.5 to 0 eV": 1.26, "−0.3 to 0 eV": 0.44, "0 to 0.3 eV": 0.33, "0 to 1.5 eV": 0.44}, "shares_at_the_fermi_level_percent": {"Rh 4d": 37, "Ca 3d": 27, "Cu 3d": 2, "the rest": 34}, "states_at_the_fermi_level_per_eV_per_atom_of_its_element": {"Rh 4d": 0.44, "Cu 3d": 0.047, "Ca 3d": 0.21}}, "ground_state": {"method": "r²SCAN", "program": "our DFT code", "energy_above_hull_meV_per_atom": 143, "magnetic_order": "none"}, "notes_on_the_results": {"notes": ["Within 1.5 eV of the Fermi level the density of states, per eV and atom and averaged over about 0.1 eV, is highest (2.15) at the lower end of that range. Within 1.5 eV of the Fermi level it is lowest (0.29) at +0.35 eV."]}, "run_times": {"this_property": ["Our DFT code, r²SCAN single point with density of states, 2 runs (6 atoms, 484 k-points, 2,166-point k-mesh for the density of states): 26 to 35 s each on 4 vCPUs (AMD EPYC).", "Of these, the runs added for the analysis of the shells (methods run: r²SCAN) used 1.7 vCPU-minutes.", "Of these, the runs added for the analysis of the Fermi level (methods run: r²SCAN) used 2.3 vCPU-minutes.", "A calculation may also rest on runs that weren't added for it."]}}